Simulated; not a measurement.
{"property": "energy of slip along a plane", "host": "Sc", "host_structure": "hcp", "slip": "slip by 1/3[1 -1 0 0] on (0 0 0 1)", "series": ["The slip by 1/3[1 -1 0 0] on (0 0 0 1) in hcp crystals", "Slip in hcp Sc"], "definition": "It's the generalised stacking-fault energy: the excess over the perfect crystal, for each unit of area, as the crystal above a plane slips on that below. Its highest value is the unstable fault energy, and isn't a dislocation's Peierls barrier. On the straight path the atoms and the cell relax only along the normal. No atom relaxes along the vector, and the plane keeps its smallest cell, so a lower route may exist.", "method": "r²SCAN, with plane waves and PAW, in a leaning periodic cell of 8 atoms with no vacuum, and one slip plane in its 21 Å. The learned potential PET-MAD mapped 77 shifts, up to 0.7 Å to either side of the straight path. It found no route over 4% lower, and r²SCAN's top fell by under 2% when it was shaken and freed sideways. The plane waves faded out smoothly about a cutoff of 330 eV, with Gaussian smearing of 0.2 eV, and energies are taken to zero width. It was relaxed on 14×14×3 k-points, and its energy is on 26×26×4. r²SCAN gives the perfect crystal a moment of up to 0.64 μB an atom, though it isn't a magnet, so every run was without spin. PBEsol, RPBE and LDA repeated the highest points and the end as single points on r²SCAN's structures, at 300, 300 and 300 eV. The structures were scaled by 0.983 for PBEsol, 1.009 for RPBE and 0.967 for LDA, which brings the pure host to that functional's own volume. There is no spin–orbit coupling, and no vibration or temperature. Neighbours are listed out to 3.95 Å, or to 1.22 times the nearest one's distance if that is more.", "known_errors": "The energy of slip hasn't been checked against measurements. Cells half as long again moved six curves' tops by 0.3% on average. A search on a wider grid, with about four times the points, found no lower unbroken path for any of 20 curves drawn at random.", "geometry_r2SCAN": {"vector_in_the_printed_cells_ang": [0.0, 1.922, 0.0], "its_length_ang": 1.922, "gap_between_the_atomic_planes_ang": 2.601}, "straight_path": {"highest_energy_mJ_per_m2": {"r2SCAN": 250, "PBEsol": 238, "RPBE": 228, "LDA": 229}, "agreement": "The methods agree on the sign. They span 22, or 9% of their mean size.", "its_share_of_the_vector": 0.64, "steepest_slope_r2SCAN_GPa": 3.43, "curve_r2SCAN": {"share_of_the_vector": [0.1, 0.2, 0.3, 0.4, 0.5, 0.6, 0.64, 0.7, 0.8, 0.9, 1.0], "energy_mJ_per_m2": [19.6, 70.4, 134, 191, 231, 249, 250, 246, 226, 204, 193], "restoring_stress_GPa": [2.01, 3.26, 3.42, 2.72, 1.54, 0.25, -0.24, -0.85, -1.36, -1.02, 0.0], "expansion_along_the_normal_ang": [0.01, 0.02, 0.05, 0.08, 0.11, 0.12, 0.13, 0.13, 0.12, 0.11, 0.1], "shortest_distance_across_the_plane_ang": ["Sc–Sc 3.19", "Sc–Sc 3.17", "Sc–Sc 3.17", "Sc–Sc 3.18", "Sc–Sc 3.19", "Sc–Sc 3.21", "Sc–Sc 3.21", "Sc–Sc 3.22", "Sc–Sc 3.23", "Sc–Sc 3.25", "Sc–Sc 3.29"]}, "at_the_highest_point_r2SCAN": {"on_the_coarser_mesh_mJ_per_m2": 250, "nearest_inequivalent_atoms": [{"element": "Sc", "height_ang": -3.97, "neighbours_ang": "3 Sc at 3.226, 3 Sc at 3.238, 6 Sc at 3.329"}, {"element": "Sc", "height_ang": -1.37, "neighbours_ang": "2 Sc at 3.210, 3 Sc at 3.238, 6 Sc at 3.329, 1 Sc at 3.781"}], "cell_ang": [[3.329, 0.0, 0.0], [1.664, 2.883, 0.0], [0.0, 1.23, 20.936]], "atoms_ang": ["Sc 1.664 0.961 1.237", "Sc 3.329 1.922 3.841", "Sc 1.664 0.961 6.433", "Sc 3.329 1.922 9.039", "Sc 1.664 2.191 11.771", "Sc 3.329 3.152 14.376", "Sc 1.664 2.191 16.968", "Sc 3.329 3.152 19.572"]}}, "energy_at_the_straight_path's_end_mJ_per_m2": {"r2SCAN": 193, "PBEsol": 168, "RPBE": 165, "LDA": 147}, "perfect_crystal_r2SCAN": {"space_group": "P6_3/mmc (194)", "unstrained_cell_to_which_the_indices_refer": {"a_ang": 3.329, "b_ang": 3.329, "c_ang": 5.202, "alpha": 90.0, "beta": 90.0, "gamma": 120.0}, "bulk_modulus_at_fixed_shape_and_sites_GPa": 55, "atoms": [{"element": "Sc", "neighbours_ang": "6 Sc at 3.234, 6 Sc at 3.329"}]}, "run_times": ["r²SCAN relaxation of the perfect crystal, in the DFT code (2 atoms): 36 s on 8 vCPUs (AMD EPYC).", "a search of paths of slip on the learned potential PET-MAD (4 atoms): 11 s on 16 vCPUs (AMD EPYC).", "r²SCAN single points of the perfect crystal, in the DFT code (8 atoms): 20 s on 8 vCPUs (Intel Xeon).", "r²SCAN relaxations and single points along a slip, in the DFT code, 3 runs (8 atoms): 42 to 504 s each on 16 vCPUs (AMD EPYC, Intel Xeon, Intel Xeon 6975P-C).", "PBEsol search for the perfect crystal's volume, in the DFT code (2 atoms): 21 s on 8 vCPUs (Intel Xeon).", "PBEsol single points on r²SCAN's structures, in the DFT code (8 atoms): 26 s on 16 vCPUs (AMD EPYC).", "RPBE search for the perfect crystal's volume, in the DFT code (2 atoms): 21 s on 8 vCPUs (Intel Xeon).", "RPBE single points on r²SCAN's structures, in the DFT code (8 atoms): 19 s on 16 vCPUs (AMD EPYC).", "LDA search for the perfect crystal's volume, in the DFT code (2 atoms): 22 s on 8 vCPUs (Intel Xeon).", "LDA single points on r²SCAN's structures, in the DFT code (8 atoms): 18 s on 16 vCPUs (Intel Xeon)."]}